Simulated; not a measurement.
{"series": "Local modes of F_i–O_i in SiGe, ordered as zinc blende (the real alloy is random), by charge", "what_changes": "the charge", "about": "These values are gathered from the members' own records, and the series may have further members that aren't given here. A pair of members is compared in the methods that have both. The methods disagree on it if two put it in opposite orders, each by more than any stated margin, and it's otherwise too close to tell if one is within that margin. Signs are counted likewise. A percentage is null where the mean size is within the margin. Agreement between methods doesn't show that they're right.", "quantities": [{"quantity": "the harmonic wavenumber of the highest local vibrational mode of the defect's light atoms and their neighbours, in cm⁻¹", "methods_and_checks": ["Plane-wave PAW DFT in VASP, by finite displacements, in cells of 64 to 224 sites. Each method relaxes the defect itself, on one fixed lattice. A mode counts as local only outside the host's phonon bands, so a defect with none may still vibrate faster than one whose mode lies in a gap between them. Another method's value is for the mode that is highest in r²SCAN, though it may not be that method's own highest. It's r²SCAN's value times their ratio, which may be from a smaller cell or fewer k-points. A small v is a vacancy. For modes of heavier atoms, r²SCAN passed a check against 45 measured lines in semiconductors, with none in an oxide. It found no mode for one. Its harmonic values of the rest were 2.0% off on average and 9% at worst, and its changes between defects in one host were 8% off, with the right sign in 269 of the 270 that were over 3%. HSE06 was about 2% off, and PBEsol and RPBE 3 to 4% too low."], "members": [{"member": "-1", "note": "In r²SCAN it lies 126% above the host's phonon bands. The light atom with the largest share is O (73%), which is nearest to Si at 1.63 Å and Ge at 1.81 Å.", "r²SCAN": 939.0, "HSE06": 950.0, "PBEsol": 900.0, "RPBE": 896.0}, {"member": "+1", "note": "In r²SCAN it lies 134% above the host's phonon bands. The light atom with the largest share is O (71%), which is nearest to Si at 1.61 Å and Ge at 1.84 Å.", "r²SCAN": 973.0, "HSE06": 989.0, "PBEsol": 921.0, "RPBE": 916.0}], "agreement": {"margin": 10.0, "all methods": {"on_each_member's_sign": {"agree": 2, "disagree": 0}, "on_each_pair's_order": {"agree": 1, "disagree": 0}}, "HSE06 against r²SCAN": {"on_each_member's_sign": {"agree": 2, "disagree": 0}, "on_each_pair's_order": {"agree": 1, "disagree": 0}, "mean_difference": 13.5, "mean_absolute_difference_as_percent_of_the_mean_size": 1.4, "mean_absolute_difference_in_changes_between_members_as_percent_of_their_mean_size": 14.7}, "PBEsol against r²SCAN": {"on_each_member's_sign": {"agree": 2, "disagree": 0}, "on_each_pair's_order": {"agree": 1, "disagree": 0}, "mean_difference": -45.5, "mean_absolute_difference_as_percent_of_the_mean_size": 4.8, "mean_absolute_difference_in_changes_between_members_as_percent_of_their_mean_size": 38.2}, "RPBE against r²SCAN": {"on_each_member's_sign": {"agree": 2, "disagree": 0}, "on_each_pair's_order": {"agree": 1, "disagree": 0}, "mean_difference": -50.0, "mean_absolute_difference_as_percent_of_the_mean_size": 5.2, "mean_absolute_difference_in_changes_between_members_as_percent_of_their_mean_size": 41.2}}}]}